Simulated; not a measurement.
{"formula": "TiF4", "space_group": "P2_1/c", "property": "effective masses", "method": {"name": "r²SCAN+rVV10 without spin–orbit coupling or phonons, as the bare bands' conductivity masses, averaged over each edge's carriers at 300 K", "program": "The DFT code and BoltzTraP2 26.3.1"}, "notes": ["The layers lie in the bc plane.", "A carrier's mass is the harmonic mean over directions.", "The distance to the next band is the least at one k-point, among the states within 0.1 eV of the edge.", "Values are capped at 50 mₑ. A heavier mass is only rough, and the interpolation's noise can make it far too light.", "Coordinates of k are in the reciprocal axes of the conventional cell.", "The remaining notes are on the crystal's structure and ground state.", "The gap of a halide in r²SCAN+rVV10 is typically 25 to 35% too narrow, by our tests."], "caution": "Some of these results are doubtful; see the notes after them.", "values": {"electron_mass_mₑ": 5.0, "electron_masses_by_direction_mₑ": {"along b": 2.8, "along c": 4.2, "normal to the bc plane": "over 50"}, "electron_mass_within_layers_mₑ": 3.3, "electron_density_of_states_mass_mₑ": 8.6, "effective_density_of_conduction_states_at_300_K_per_cm3": 6.3e+20, "conduction_bottom_at": "Γ", "distance_to_the_next_conduction_band_eV": 0.01, "hole_mass_mₑ": 12, "hole_masses_by_direction_mₑ": {"along b": 8.4, "at 9° from [10−1]": 12, "at 24° from [101]": 22}, "hole_mass_within_layers_mₑ": 11, "hole_density_of_states_mass_mₑ": 21, "effective_density_of_valence_states_at_300_K_per_cm3": 2.5e+21, "valence_top_at": "near k = (0.15, 0, 0.23)", "distance_to_the_next_valence_band_eV": 0.0}, "structure": {"cell": {"a": 4.987, "b": 5.425, "c": 9.151, "beta": 97.23}, "sites": [["Ti", "4e", 0.1614, 0.1527, 0.1311], ["F", "4e", 0.0045, 0.6297, 0.7485], ["F", "4e", 0.206, 0.6076, 0.4935], ["F", "4e", 0.2504, 0.1228, 0.5106], ["F", "4e", 0.4709, 0.1029, 0.2383]], "relaxed_in": "r²SCAN+rVV10", "starting_structure": "a guess, made by putting other elements into another crystal's structure, and relaxing or resizing it with learned potentials"}, "ground_state": {"method": "r²SCAN+rVV10", "program": "dft", "energy_above_hull_meV_per_atom": 10, "magnetic_order": "none"}, "notes_on_the_results": {"notes": ["Electrons, whose edge lies at Γ: 2.77 mₑ along b, 4.20 along c and 350 normal to the bc plane, with a harmonic mean of 4.98. Within the layers the mass runs from 2.77 mₑ along b to 4.20 along c, with a harmonic mean of 3.33. Their density-of-states mass, with all bands and valleys, is 8.61 mₑ. At the edge's own wavevector, the next band lies 0.19 eV higher. Among the states within 0.1 eV of the edge, that vertical distance falls to about 0.01 eV.", "The valence band comes within 0.02 eV of its top at Γ too.", "The remaining notes are on the crystal's structure and ground state.", "The crystal lies 10 meV per atom above another structure of this formula, one from our own calculations in space group P-42_1m."], "on_the_method": {"known_error": "We have no test on bands as narrow as its electrons' and holes', whose masses depend strongly on the functional, and whose real carriers often hop as small polarons."}}, "run_times": {"this_property": ["r²SCAN+rVV10 single point with band energies, 5 runs (20 atoms, 36 k-points): from 9 s (bands at 73 k-points) to 18 s (bands at 320 k-points) on 16 vCPUs (AMD EPYC), summing to 62 s.", "r²SCAN+rVV10 single point with band energies (20 atoms, 36 k-points, bands at 1 k-point): 9 s on 4 vCPUs (AMD EPYC).", "BoltzTraP2, band interpolation and Boltzmann transport (20 atoms, 18 bands, 478 irreducible k-points): 9 s on 4 vCPUs (AMD EPYC).", "Together these used 18 vCPU-minutes."]}}